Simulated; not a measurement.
{"formula": "Sr3Sc2IrO9", "space_group": "P-3m1", "property": "orbital make-up of the electronic states", "method": {"name": "r²SCAN, with Löwdin's projections of the states", "program": "our DFT code", "known_error": "In our tests on 61 crystals, our DFT code and VASP agreed within 0.05 eV on a centre and 1 point on a share nine times in ten, but another choice of orbitals often changes a share by 10 to 60% of itself, and typically moves a centre by 0.1 eV, or by 0.3 for an early metal's d and 0.7 for a metal's p."}, "notes": ["Our DFT code projects the states on free atoms' orbitals, made orthogonal by Löwdin's method, and our own script averages over energy, so counts and shares are approximate.", "A shell's centre is the mean energy of the middle 80% of its filled states, over all its element's atoms, and its marks are the means around their 10% and 90% points. Its count includes its share of the bonds, so a formally empty shell has one too.", "What a shell has below the lowest energy that is counted, as in the 2s bands of N, O and F, is left out, so its count can be short.", "Energies are from the valence-band top, and states are counted down to −12 eV. A shell may have gaps between its marks, so its centre is a mean and needn't be a level. Weight in a distant band can pull a mark far out, and the centre too.", "The shares of the highest filled and the lowest empty state are means over any states that are degenerate with them. Those within 0.3 eV can differ, since a flatter band nearby can outweigh that state.", "The rest of the states lies in shells that aren't named, such as most elements' outer s, or in no orbital, as between the atoms. Most metals' empty p shells aren't projected on, so their neighbours' counts and shares take in part of that weight.", "The empty d shell of Sr is projected on for the shares, and not for the counts.", "The d shells of Sr and Sc are wide enough to take in part of the neighbours' states, so their weight in the filled states can be too high.", "These states are calculated without spin–orbit coupling, which would split Ir 5d.", "The remaining notes are on the crystal's structure and ground state.", "With spin–orbit coupling a gap in r²SCAN is usually too narrow, so it needn't be nearer the real one than the gap without.", "The magnetic orders were compared without spin–orbit coupling, which is strong on Ir, and can change which is lowest.", "r²SCAN can choose the wrong magnetic order, or give one to a crystal that really has none."], "caution": "The crystal's structure or ground state is in some doubt; see the notes after the results.", "structure": {"cell": {"a": 5.705, "c": 6.979}, "sites": [["Sr", "1a", 0, 0, 0], ["Sr", "2d", "1/3", "2/3", 0.3161], ["Sc", "2d", "1/3", "2/3", 0.8386], ["Ir", "1b", 0, 0, 0.5], ["O", "3e", 0.5, 0, 0], ["O", "6i", 0.1591, 0.8409, 0.6572]], "relaxed_in": "r²SCAN", "starting_structure": "a guess, made by putting other elements into another crystal's structure, and relaxing or resizing it with learned potentials"}, "values": {"filled_shells": {"Sc 3d": {"electrons_per_atom": 1.3, "centre_eV": -2.6, "lower_mark_eV": -4.7, "upper_mark_eV": -1.3}, "Ir 5d": {"electrons_per_atom": 6.0, "centre_eV": -5.25, "lower_mark_eV": -6.5, "upper_mark_eV": -0.4}, "O 2p": {"electrons_per_atom": 5.0, "centre_eV": -2.35, "lower_mark_eV": -5.3, "upper_mark_eV": -0.7}}, "shares_within_0.3_eV_of_the_valence_band_top_percent": {"O 2p": 69, "Ir 5d": 26, "Sr 4d": 3, "Sc 3d": 1, "the rest": 2}, "shares_within_0.3_eV_of_the_conduction_band_bottom_percent": {"Ir 5d": 49, "O 2p": 41, "Sr 4d": 4, "Sc 3d": 3, "the rest": 3}, "shares_of_the_highest_filled_state_percent": {"O 2p": 62, "Ir 5d": 33, "Sr 4d": 2, "Sc 3d": 1, "the rest": 2}, "shares_of_the_lowest_empty_state_percent": {"Ir 5d": 51, "O 2p": 36, "Sr 4d": 5, "Sc 3d": 5, "the rest": 3}}, "ground_state": {"method": "r²SCAN", "program": "our DFT code", "energy_above_hull_meV_per_atom": 0, "magnetic_order": "antiferromagnetic"}, "notes_on_the_results": {"notes": ["The remaining notes are on the crystal's structure and ground state.", "Without a U, the gap in r²SCAN of a compound with moments on an open d shell can be several times too narrow."]}, "run_times": {"this_property": ["Our DFT code, r²SCAN single point with density of states, 2 runs (30 atoms, 75 k-points, 480-point k-mesh for the density of states, spin-polarised): 2.4 to 2.7 min each on 16 vCPUs (AMD EPYC).", "Of these, the runs added for the analysis of the shells (methods run: r²SCAN) used 39 vCPU-minutes.", "Of these, the runs added for the analysis of the band edges (methods run: r²SCAN) used 43 vCPU-minutes.", "A calculation may also rest on runs that weren't added for it."]}}